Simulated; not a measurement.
{"material": "amorphous Sb₁₈As₁₁Ge₁₀Se₆₁", "family": "chalcogenide glasses", "design": {"Ge": 10, "As": 11, "Sb": 18, "Si": 0, "Ga": 0, "chalcogens": {"Se": 100}}, "nominal_atomic_percent": {"Sb": 18, "As": 11, "Ge": 10, "Se": 61.0}, "method": "One small cell of this glass, which a learned potential quenched from the melt. r²SCAN-D3 in the DFT code relaxed the atoms without spin, in a cell whose volume the potential had set, and HSE06 was run on the result. A gap lies between a cell's highest filled and lowest empty levels at Γ. The gap without tail states leaves about four orbitals per hundred atoms out of each band. The formation energy is from the elements' crystals, with no correction. The quench is many orders of magnitude faster than any real melt's, and the glass has no hydrogen or pores, so a deposited film may be denser or lighter. This composition may crystallise or unmix when it is really melted. In tests r²SCAN-D3 lowered the potential's resting cells by 20 to 75 meV/atom, so the potential's structures are approximate.", "check_against_measurements": "None of these values has been checked against measurements.", "atoms_in_the_cell": {"As": 9, "Ge": 8, "Sb": 15, "Se": 50}, "shows_crystalline_order": false, "formation_energy_ev_per_atom": -0.154, "r2scan_gap_ev": 1.217, "r2scan_gap_without_tail_states_ev": 1.642, "hse06_gap_ev": 1.623, "hse06_gap_without_tail_states_ev": 2.114, "relaxation": {"converged": true, "steps": 33, "energy_change_ev": -2.577, "largest_force_left_ev_per_angstrom": 0.057}, "structure_from_the_learned_potential": {"cubic_cell_side_angstrom": 13.651, "positions_angstrom": {"As": [[8.252, 0.689, 7.562], [6.756, 9.964, 7.645], [7.895, 7.305, 2.755], [11.11, 4.513, 12.496], [11.389, 7.938, 11.345], [13.505, 6.74, 10.778], [0.768, 8.512, 0.112], [1.436, 10.26, 1.811], [0.831, 0.604, 1.3]], "Ge": [[11.088, 0.511, 10.146], [3.803, 1.904, 13.273], [5.119, 8.404, 1.722], [9.514, 4.799, 4.668], [11.419, 3.799, 1.905], [0.31, 4.891, 7.443], [0.876, 3.105, 4.181], [6.416, 10.163, 12.459]], "Sb": [[11.393, 7.365, 6.549], [9.093, 11.029, 10.462], [2.405, 4.113, 10.652], [0.48, 0.805, 8.592], [4.12, 4.729, 2.331], [4.886, 10.648, 9.511], [5.992, 0.377, 2.248], [7.873, 5.7, 7.854], [0.901, 10.663, 7.872], [4.787, 0.886, 5.635], [12.253, 10.989, 4.07], [8.751, 11.864, 3.85], [6.295, 3.633, 10.387], [3.151, 8.425, 6.266], [13.113, 11.206, 11.822]], "Se": [[0.365, 8.963, 3.485], [11.499, 2.406, 13.648], [2.474, 3.632, 0.576], [8.254, 5.367, 10.388], [2.234, 8.589, 8.705], [10.815, 6.708, 4.1], [5.268, 8.632, 11.093], [8.947, 1.531, 9.753], [1.653, 9.704, 11.915], [7.253, 5.414, 4.146], [6.057, 2.275, 0.132], [5.521, 7.913, 7.251], [2.548, 4.399, 8.027], [6.512, 12.139, 11.038], [6.344, 8.928, 3.694], [9.803, 4.161, 6.934], [6.62, 6.877, 0.698], [8.27, 13.028, 1.573], [11.48, 9.959, 6.385], [13.589, 4.565, 2.535], [1.636, 12.367, 9.741], [13.135, 3.02, 6.16], [3.491, 1.73, 10.882], [2.915, 11.019, 6.196], [12.385, 5.229, 9.234], [8.69, 9.735, 12.813], [4.559, 5.434, 11.162], [13.011, 1.807, 10.7], [6.757, 1.89, 4.264], [0.225, 6.767, 5.995], [10.802, 13.292, 4.382], [2.998, 4.123, 4.659], [11.91, 13.162, 8.153], [4.942, 10.539, 0.647], [8.373, 8.87, 8.963], [1.259, 0.785, 3.674], [13.392, 5.336, 12.738], [10.229, 10.035, 2.763], [10.237, 5.587, 0.861], [5.94, 3.982, 7.813], [3.118, 7.191, 2.206], [8.962, 12.096, 7.605], [11.898, 9.794, 9.87], [2.977, 13.454, 0.485], [13.368, 11.992, 1.302], [10.126, 2.782, 3.572], [10.607, 12.872, 12.091], [4.996, 12.373, 4.237], [12.024, 9.186, 13.416], [5.895, 0.158, 7.9]]}}, "structure_relaxed_by_dft": {"cubic_cell_side_angstrom": 13.651, "positions_angstrom": {"As": [[8.432, 0.897, 7.843], [7.867, 10.091, 6.955], [7.865, 7.157, 2.819], [10.908, 5.086, 12.887], [11.777, 8.09, 11.018], [0.092, 6.497, 10.709], [1.154, 8.606, 13.368], [1.548, 10.23, 1.595], [0.915, 0.532, 1.223]], "Ge": [[11.031, 0.509, 10.772], [3.893, 1.754, 13.288], [5.181, 7.782, 1.296], [9.246, 5.11, 5.098], [11.182, 4.026, 2.272], [0.536, 4.713, 7.467], [0.89, 2.893, 4.207], [6.219, 9.672, 11.784]], "Sb": [[11.561, 7.269, 6.889], [8.871, 11.318, 10.879], [2.56, 4.3, 10.824], [0.518, 1.201, 9.418], [4.212, 4.327, 2.326], [5.389, 10.463, 8.104], [5.769, 0.101, 2.452], [7.434, 6.275, 8.184], [0.426, 11.04, 7.403], [4.849, 0.541, 5.918], [12.381, 10.903, 3.799], [8.43, 11.298, 3.761], [6.487, 4.026, 10.895], [2.576, 8.706, 5.737], [13.612, 11.492, 11.347]], "Se": [[0.128, 8.863, 2.993], [10.667, 2.894, 0.239], [2.433, 3.343, 0.654], [8.217, 5.967, 10.63], [1.638, 8.919, 8.164], [10.403, 7.104, 4.555], [5.49, 8.52, 9.839], [8.748, 1.167, 10.232], [1.947, 9.896, 11.513], [6.992, 5.626, 4.521], [6.099, 1.89, 0.385], [5.071, 8.464, 6.485], [2.803, 4.652, 8.196], [6.329, 11.979, 11.278], [6.284, 8.969, 3.029], [9.541, 4.746, 7.384], [6.884, 6.256, 0.744], [8.148, 12.972, 1.831], [11.818, 9.84, 6.144], [13.502, 4.33, 2.621], [1.788, 12.593, 9.695], [13.51, 2.635, 6.353], [3.769, 1.951, 10.897], [2.167, 11.277, 5.455], [12.589, 4.926, 9.268], [8.46, 9.344, 12.544], [4.543, 5.677, 11.648], [12.925, 1.64, 11.692], [6.238, 1.951, 4.252], [0.131, 6.32, 5.799], [9.84, 13.013, 5.22], [2.942, 3.989, 4.614], [11.962, 13.628, 8.654], [4.472, 9.4, 13.416], [9.079, 8.788, 8.465], [1.222, 0.584, 3.64], [13.321, 5.379, 12.792], [10.405, 10.197, 2.348], [10.671, 6.177, 1.407], [5.984, 4.01, 8.396], [3.258, 6.776, 2.222], [9.321, 12.157, 7.392], [12.055, 10.065, 9.683], [2.905, 13.302, 0.204], [13.553, 11.95, 1.051], [9.969, 3.094, 4.039], [10.45, 12.651, 12.506], [5.62, 11.988, 4.933], [12.426, 9.103, 13.121], [6.161, 0.458, 8.237]]}}, "run_times": ["a learned potential's quench at 0.5 K/ps in LAMMPS, 4 melts to a run, 4 runs (400 atoms): 6,147 to 6,396 s each on 4 vCPUs (AMD EPYC).", "a learned potential's quench of 6 small cells in LAMMPS (82 atoms): 370 s on 4 vCPUs (AMD EPYC).", "r²SCAN-D3 relaxation, 6 runs (78 to 82 atoms): 154 to 509 s each on 16 vCPUs (Intel Xeon).", "r²SCAN-D3 single point, 6 runs (78 to 82 atoms): 17 to 25 s each on 16 vCPUs (Intel Xeon).", "HSE06 single point, 6 runs (78 to 82 atoms): 56 to 78 s each on 16 vCPUs (Intel Xeon)."]}